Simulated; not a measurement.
{"title": "Electromigration barriers: the Os vacancy in OsAl", "crystal": {"formula": "OsAl", "structure": "CsCl type", "space group": "Pm-3m (221)", "r²SCAN conventional cell's edges in Å, and its angles": [2.998, 2.998, 2.998, 90.0, 90.0, 90.0]}, "method": "Plane-wave PAW DFT in our DFT code, in a periodic cell of 108 sites, at the perfect crystal's lattice at 0 K, with no spin–orbit coupling or zero-point energy. The learned potential PET-MAD proposed the starting structures, and gives none of the values. Structures and vibrations are r²SCAN's, without spin, with 0.25 eV of Gaussian smearing and k-points about 0.25 Å⁻¹ apart. Energies are single points on an interpolated mesh that is three times as fine, extrapolated from 0.15 eV of smearing to none, each with a search for lower electronic and magnetic states at 0.35 Å⁻¹. PBEsol and RPBE take those structures, scaled to their own volumes of the crystal. The smooth cutoff's middle is 540 eV in r²SCAN and 360 eV in the others. Each energy is corrected to zero pressure, by r²SCAN's stress and bulk modulus.", "lab_check": "This method missed its lab check. The main method differed from the measured values of 12 energies of vacancies' formation and migration by 12% on average; 5 elements' activation energies of self-diffusion by 3% on average; 5 elements' diffusion coefficients at high temperatures by a factor of 6.9 on average (all too low); 7 tracers' activation energies in compounds by 27% on average (5 too high); and 4 tracers' diffusion coefficients in compounds by a factor of 110 on average (all too low). Those are in Al, Co, Cu, Mo, MoSi2, Ni2Si, Ni3Al, NiAl, TiAl and W, and we found no firm value for Ru, Rh or Ir. Only the compounds' tracers were outside our limits. Compounds were taken as exactly stoichiometric, though a slight excess of one element can move their energies by more than these misses.", "our_tests": "In r²SCAN, in five or six crystals of high symmetry, cells of over twice the size moved 24 single defects' formation energies by 2% on average (0.13 eV at most), and 10 vacancies' barriers by 2% (0.08 eV). One of those cells' 9 searches for an interstitial missed its lowest form, by 0.2 eV. Denser k-points moved such energies by under 1% on average, and prefactors by up to threefold. A second search, on another potential, repeated 20 of 20 defects' barriers, and VASP's single points differed on 13 by under 1% on average (0.04 eV at most). A search can still miss a lower form or route. ", "about": "As this defect travels it carries 1 Os atom the other way. A migration barrier is the highest saddle of the lowest route found on which the defect advances without end, over the lowest form that has the same atoms, which needn't lie on that route. How much it carries depends on its number too, so the activation energy adds its formation energy, with atoms taken from or given to the bulk. That is an effective energy at 300 °C, with the chemical potentials that the bulk's single defects set at the exact composition. Rates are from classical harmonic transition-state theory, with the forms in equilibrium with each other, and are poor for barriers under about 0.15 eV. All methods use r²SCAN's vibrations of all the free atoms, in which any mode under 1.0 THz counts as that, but for a saddle's unstable one. Diffusion is that of a walk on the listed hops. A hop with no prefactor of its own takes that of r²SCAN's limiting one, and a form with no vibrations of its own takes the entropy of r²SCAN's lowest. The walk's count of parallel paths can be threefold off. The temperatures stand for a working chip, an accelerated test and the hottest step in making its wiring, at zero pressure. The current's force isn't calculated here. Lengths are in Å, volumes in Å³, charges in e and moments in μB. Bader charges are rough, and are left out where the program found their basins unstable.", "search": {"about": "The potential tried hops of near atoms of either element into an empty site, and of two in a chain where one alone fell back. The defect had to stay within about 5 Å across, with at most three further misplaced atoms or empty sites. It sought no saddle over 7 eV. r²SCAN screened the likely hops by single points, and refined the lowest routes by climbing-image elastic bands.", "on the potential": {"forms": 7, "elastic bands": 8}, "in r²SCAN": {"single points": 3, "relaxations": 1, "elastic bands": 1}}, "effective formation energy of its lowest form, eV": {"r²SCAN": 1.49, "PBEsol": 1.52, "RPBE": 1.34, "spread": "0.18 eV, or 13% of their mean size"}, "supercell": [[8.993, 8.993, 0.0], [8.993, 0.0, 8.993], [8.993, -8.993, 0.0]], "perfect crystal, in r²SCAN": {"Al": {"mean Bader charge": 2.29, "mean Bader volume": 4.0}, "Os": {"mean Bader charge": -2.29, "mean Bader volume": 22.9}}, "forms, with energies over each method's lowest": [{"form": 1, "energy, eV": {"r²SCAN": 0.0, "PBEsol": 0.0, "RPBE": 0.0}, "in r²SCAN": {"parts": [{"part": "Os vacancy", "neighbours": {"Al": "8 at 2.56", "Os": "6 at 3.03"}, "neighbours in the perfect cell": {"Al": "8 at 2.60", "Os": "6 at 3.00"}, "neighbours' mean Bader charges": {"Al": 2.2, "Os": -2.56}}], "structure": {"elements, in order": "Al54Os53", "positions": [[0.023, 0.0222, 0.0227], [3.0067, -3.0013, -0.0092], [2.9745, 0.0224, 0.0224], [2.9753, 0.022, 2.9756], [2.9752, 2.9752, 0.0227], [5.9916, -5.9862, -0.009], [5.9953, -2.9974, 0.0154], [5.9953, -2.9976, 2.9819], [5.9997, -0.0093, -0.0095], [5.9995, -0.0094, 3.0072], [5.9954, 0.0156, 5.9953], [5.9994, 3.0068, -0.0091], [5.9992, 3.0067, 3.0064], [5.9952, 5.9954, 0.0154], [9.0155, -6.0176, 0.0226], [9.0152, -6.0172, 2.975], [8.9838, -2.9935, -0.0094], [8.9838, -2.9938, 3.007], [9.0087, -2.998, 5.9952], [8.9962, 0.0031, 0.0031], [8.996, 0.0033, 2.9946], [8.9839, -0.0091, 5.9914], [8.9962, 2.9943, 0.0032], [8.9961, 2.9944, 2.9944], [8.9839, 3.007, 5.9914], [8.984, 5.9917, -0.0092], [8.9836, 5.9917, 3.0069], [11.9684, -6.0177, 2.9749], [11.9999, -5.9861, 5.9993], [11.9999, -2.9937, -0.0092], [11.9998, -2.9938, 3.0067], [11.9751, -2.9977, 5.9954], [11.9873, 0.0032, 0.0031], [11.9873, 0.0034, 2.9944], [11.9996, -0.009, 5.9914], [11.9874, 2.9942, 0.0033], [11.9875, 2.9945, 2.9944], [11.9997, 3.0069, 5.9913], [12.0002, 5.9914, 3.0069], [11.9753, 5.9952, 5.9953], [14.9883, -6.0108, 5.9955], [14.9883, -2.9974, 2.9821], [14.988, -2.9976, 5.9955], [14.9845, -0.0094, -0.0092], [14.9845, -0.0096, 3.0068], [14.9884, 0.0157, 5.9953], [14.9845, 3.007, 3.0065], [14.9887, 2.9818, 5.9953], [14.9886, 5.9952, 5.9956], [18.0013, -2.9977, 5.9954], [18.0085, 0.0216, 2.9752], [17.9768, -0.0096, 5.9993], [17.9767, 3.0073, 5.9992], [20.993, -0.0094, 5.9991], [4.4785, -1.4804, 1.4986], [4.529, 1.4979, 1.4986], [13.4714, -7.494, 4.4783], [13.4717, -4.5143, 1.4988], [7.5122, -4.5142, 1.4986], [7.4967, -1.4966, 1.4989], [7.4901, -1.5031, 4.5007], [7.4981, 1.4988, 1.4988], [7.4964, 1.4991, 4.4943], [16.5054, -7.4942, 7.5123], [7.4966, 4.4944, 1.4988], [16.4828, -4.4924, 4.5005], [16.5051, -1.4808, 1.4985], [10.4913, -4.4643, 1.4987], [10.4921, -4.5148, 4.4783], [10.4917, -1.495, 1.4989], [10.4919, -1.4966, 4.494], [10.4918, -1.4809, 7.5119], [10.4917, 1.4988, 1.4986], [10.4917, 1.4989, 4.4924], [10.4918, 1.4991, 7.4621], [10.4917, 4.4925, 1.4988], [10.4917, 4.4944, 4.4939], [19.4848, -4.5142, 7.5121], [10.492, 7.4619, 1.4993], [19.4849, -1.4809, 4.4787], [13.4881, -4.4979, 4.495], [13.4934, -4.4925, 7.4903], [13.487, -1.4965, 1.4989], [13.4934, -1.5027, 4.5006], [13.4879, -1.497, 7.4957], [13.4856, 1.4987, 1.4988], [13.4874, 1.4988, 4.494], [13.4714, 1.4989, 7.5124], [13.4871, 4.4943, 1.4986], [13.4939, 4.5004, 4.5005], [13.4881, 4.4948, 7.4955], [13.4884, 7.4953, 4.4953], [22.4866, -1.503, 7.49], [16.4885, -4.4979, 7.4957], [16.4884, -1.4974, 4.4953], [16.483, -1.503, 7.4899], [16.455, 1.4986, 1.4992], [16.5059, 1.4987, 4.4777], [16.4898, 1.4989, 7.4964], [16.4885, 4.495, 4.4949], [16.4832, 4.5005, 7.4902], [16.4888, 7.4956, 7.4955], [19.485, -1.4967, 7.4964], [19.4845, 1.4989, 4.5291], [19.4848, 1.4988, 7.4978], [19.4849, 4.4942, 7.4967], [22.4803, 1.4987, 7.4965]]}}}], "hops, with energies likewise": [{"hop": 1, "from form": 1, "to form": 1, "moves": ["Os goes 3.06 Å along about ⟨100⟩, from Os's site to Os's site"], "saddle, eV": {"r²SCAN": 2.86, "PBEsol": 2.98, "RPBE": 2.72}, "r²SCAN Vineyard prefactor from form 1, THz": 0.74}], "directions": {"in any direction": {"the hops in one period of r²SCAN's route, each in some orientation and sense": [1], "limiting hop": {"r²SCAN": 1, "PBEsol": 1, "RPBE": 1}, "migration barrier, eV": {"r²SCAN": 2.86, "PBEsol": 2.98, "RPBE": 2.72, "spread": "0.26 eV, or 9% of their mean size"}, "activation energy, with its formation, eV": {"r²SCAN": 4.35, "PBEsol": 4.5, "RPBE": 4.06, "spread": "0.44 eV, or 10% of their mean size"}, "r²SCAN migration volume": 3.7, "rates": {"r²SCAN unstable mode, i THz": 2.5, "r²SCAN Vineyard prefactor from form 1, in the fixed cell, THz": 0.74, "prefactor with thermal expansion, as used, THz": 3.7, "log10 of the passages over one such saddle each way, per second, over the number of defects in the lowest form": {"100 °C": {"r²SCAN": -26.0, "PBEsol": -27.7, "RPBE": -24.2, "spread": 3.5}, "300 °C": {"r²SCAN": -12.6, "PBEsol": -13.6, "RPBE": -11.4, "spread": 2.2}, "400 °C": {"r²SCAN": -8.8, "PBEsol": -9.7, "RPBE": -7.8, "spread": 1.9}}}, "log10 of the defect's own diffusion coefficient at 300 °C, in cm²/s": {"r²SCAN": -27.6, "PBEsol": -28.7, "RPBE": -26.4}, "limiting saddle, in r²SCAN": {"moving atoms": [{"element": "Os", "off the straight line": 0.0, "neighbours": {"Al": "4 at 2.40"}, "Bader charge": -1.84, "Bader volume": 26.1}], "structure": {"elements, in order": "Al54Os53", "positions": [[0.0893, 0.044, 0.0439], [2.9977, -3.0102, -0.0415], [2.9976, -0.2003, -0.2003], [2.9977, -0.2003, 3.1979], [2.9977, 3.1979, -0.2003], [5.9559, -5.9921, -0.0033], [6.0135, -3.0066, 0.0366], [6.0135, -3.0066, 2.961], [5.9061, 0.044, 0.0439], [5.9061, 0.0439, 2.9537], [6.0136, 0.0365, 6.0042], [5.906, 2.9536, 0.0439], [5.9061, 2.9537, 2.9538], [6.0136, 6.0042, 0.0366], [9.0823, -6.0392, 0.0439], [9.0823, -6.0392, 2.9538], [8.9749, -2.9888, 0.0366], [8.9749, -2.9888, 2.961], [8.9138, -2.9977, 5.9953], [9.0325, -0.0033, -0.0033], [9.0325, -0.0033, 3.0009], [8.9749, 0.0366, 5.9863], [9.0325, 3.0009, -0.0033], [9.0325, 3.001, 3.001], [8.9748, 2.9611, 5.9864], [8.9748, 5.9864, 0.0366], [8.9748, 5.9864, 2.961], [11.9907, -5.7951, 3.1979], [11.9907, -5.9539, 6.0078], [11.9907, -2.9852, -0.0415], [11.9907, -2.9852, 3.0391], [11.9907, -2.9976, 5.9953], [11.9907, -0.0091, -0.0091], [11.9907, -0.0091, 3.0067], [11.9907, -0.0416, 5.9828], [11.9907, 3.0067, -0.0091], [11.9907, 3.0067, 3.0067], [11.9907, 3.0392, 5.9828], [11.9907, 5.9828, 3.0391], [11.9907, 5.9953, 5.9953], [15.0065, -6.0319, 6.0042], [15.0066, -2.9888, 2.9611], [15.0676, -2.9977, 5.9953], [14.949, -0.0033, -0.0033], [14.9489, -0.0033, 3.0009], [15.0066, 0.0366, 5.9864], [14.9489, 3.001, 3.001], [15.0065, 2.9611, 5.9864], [15.0676, 5.9953, 5.9953], [17.9068, -2.9977, 5.9953], [18.0753, 0.0439, 2.9537], [17.9679, 0.0366, 6.0042], [17.9678, 2.9611, 6.0042], [20.9837, -0.0415, 6.0078], [4.4456, -1.4981, 1.4988], [2.9977, 1.4988, 1.4988], [13.4386, -7.4942, 4.4958], [13.4386, -4.4973, 1.4988], [7.5154, -4.5555, 1.4988], [7.473, -1.4398, 1.4988], [7.4774, -1.4675, 4.465], [7.5416, 1.4989, 1.4988], [7.473, 1.4988, 4.4374], [16.5084, -7.4942, 7.5531], [7.4729, 4.4374, 1.4988], [16.4703, -4.5279, 4.4651], [16.5084, -1.4399, 1.4988], [10.5428, -4.4973, 1.4988], [10.4242, -4.4556, 4.5374], [10.5053, -1.5114, 1.4988], [10.4684, -1.5118, 4.5094], [10.4241, -1.5398, 7.4532], [10.5116, 1.4989, 1.4988], [10.5053, 1.4988, 4.509], [10.5428, 1.4988, 7.4949], [10.5053, 4.509, 1.4988], [10.4684, 4.5095, 4.5094], [19.4172, -4.4556, 7.4532], [10.5428, 7.4949, 1.4988], [19.4172, -1.5398, 4.5374], [13.5572, -4.4556, 4.5374], [13.513, -4.4836, 7.4812], [13.4762, -1.5113, 1.4988], [13.513, -1.5118, 4.5094], [13.5572, -1.5397, 7.4532], [13.4698, 1.4988, 1.4988], [13.4761, 1.4988, 4.509], [13.4386, 1.4988, 7.4948], [13.4761, 4.509, 1.4988], [13.513, 4.5094, 4.5094], [13.5572, 4.5374, 7.4532], [13.5572, 7.4532, 4.5374], [22.506, -1.5118, 7.4812], [16.504, -4.5279, 7.5255], [16.5041, -1.4674, 4.4651], [16.4704, -1.4674, 7.5255], [16.4398, 1.4989, 1.4989], [16.5084, 1.4988, 4.4374], [16.466, 1.4988, 7.5532], [16.504, 4.4651, 4.4651], [16.4703, 4.4651, 7.5255], [16.5041, 7.5255, 7.5255], [19.4614, -1.5118, 7.4812], [19.5358, 1.4988, 4.4958], [19.4983, 1.4988, 7.4816], [19.4614, 4.5094, 7.4812], [22.4691, 1.4988, 7.4816]]}}}}, "for reference, copper's vacancy, calculated alike": {"migration barrier, eV": {"r²SCAN": 0.81, "PBEsol": 0.82, "RPBE": 0.69}, "activation energy, with its formation, eV": {"r²SCAN": 1.96, "PBEsol": 2.07, "RPBE": 1.68}}, "doubts": ["Some of these results are doubtful; see the notes after them."], "notes_on_the_results": {"doubts": ["Among the single defects, which set the chemical potentials: The search found other magnetic states, lower by up to 0.22 eV in r²SCAN and 0.08 eV in RPBE. Their energies are used, but their structures weren't relaxed again. r²SCAN tends to overstate metals' magnetism."]}, "run_times": ["r²SCAN relaxation of the crystal, and its stresses in each functional, in our DFT code (2 atoms): 35 s on 16 vCPUs (AMD EPYC).", "r²SCAN relaxation in our DFT code, 2 runs (107 to 108 atoms): 8 to 10 s each on one H200.", "r²SCAN single point, with a search for lower electronic states, in our DFT code, 3 runs (107 to 108 atoms): 24 to 35 s each on one H200.", "PBEsol single point, with a search for lower electronic states, in our DFT code, 3 runs (107 to 108 atoms): 14 to 16 s each on one H200.", "RPBE single point, with a search for lower electronic states, in our DFT code, 3 runs (107 to 108 atoms): 12 to 15 s each on one H200.", "r²SCAN vibrations in our DFT code, 4 runs (107 to 108 atoms): 9 to 65 s each on one H200.", "search for forms and paths on a learned potential (107 atoms): 169 s on 16 vCPUs (AMD EPYC).", "r²SCAN single points on proposed structures in our DFT code (107 atoms): 9 s on one H200.", "r²SCAN climbing-image elastic band in our DFT code (107 atoms): 33 s on one H200."]}